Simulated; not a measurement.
{"formula": "SrRu2C2", "space_group": "Fddd", "property": "orbital make-up of the electronic states", "method": {"name": "r²SCAN, with Löwdin's projections of the states", "program": "our DFT code", "known_error": "In our tests on 61 crystals, our DFT code and VASP agreed within 0.05 eV on a centre and 1 point on a share nine times in ten, but another choice of orbitals often changes a share by 10 to 60% of itself, and typically moves a centre by 0.1 eV, or by 0.3 for an early metal's d and 0.7 for a metal's p."}, "notes": ["Our DFT code projects the states on free atoms' orbitals, made orthogonal by Löwdin's method, and our own script averages over energy, so counts and shares are approximate.", "A shell's centre is the mean energy of the middle 80% of its filled states, over all its element's atoms, and its marks are the means around their 10% and 90% points. Its count includes its share of the bonds, so a formally empty shell has one too.", "Energies are from the Fermi level, and states are counted down to −12 eV, or −17 for C 2p. A shell may have gaps between its marks, so its centre is a mean and needn't be a level. Weight in a distant band can pull a mark far out, and the centre too.", "Densities of states are of both spins, and are converged to about 5%, except beside narrow peaks and in dips. Those at the Fermi level are averaged over about 0.1 eV, so beside a steep edge they take in its tail.", "The rest of the states lies in shells that aren't named, such as most elements' outer s, or in no orbital, as between the atoms. Most metals' empty p shells aren't projected on, so their neighbours' counts and shares take in part of that weight.", "The empty d shell of Sr is projected on for the shares, and not for the counts.", "The d shell of Sr is wide enough to take in part of the neighbours' states, so its weight at the Fermi level can be too high."], "values": {"filled_shells": {"Ru 4d": {"electrons_per_atom": 7.0, "centre_eV": -3.37, "lower_mark_eV": -6.2, "upper_mark_eV": -1.2}, "C 2p": {"electrons_per_atom": 3.2, "centre_eV": -4.85, "lower_mark_eV": -6.4, "upper_mark_eV": -2.3}}, "states_at_the_fermi_level_per_eV_per_atom": 0.18, "mean_states_per_eV_per_atom_in_ranges_from_the_fermi_level": {"−1.5 to 0 eV": 0.44, "−0.3 to 0 eV": 0.2, "0 to 0.3 eV": 0.2, "0 to 1.5 eV": 0.36}, "shares_at_the_fermi_level_percent": {"Ru 4d": 58, "C 2p": 20, "Sr 4d": 14, "the rest": 8}, "states_at_the_fermi_level_per_eV_per_atom_of_its_element": {"Sr 4d": 0.12, "Ru 4d": 0.25, "C 2p": 0.09}}, "structure": {"origin_choice": 2, "cell": {"a": 6.152, "b": 9.137, "c": 10}, "sites": [["Sr", "8a", 0.125, 0.125, 0.125], ["Ru", "16g", 0.125, 0.125, 0.4912], ["C", "16f", 0.125, 0.4488, 0.125]], "relaxed_in": "r²SCAN", "starting_structure": "a guess, made by putting other elements into a structure that a learned potential had relaxed, and scaling its cell"}, "ground_state": {"method": "r²SCAN", "program": "our DFT code", "energy_above_hull_meV_per_atom": 18, "magnetic_order": "none"}, "notes_on_the_results": {"notes": ["Within 1.5 eV of the Fermi level the density of states, per eV and atom and averaged over about 0.1 eV, is highest (1.06) at the lower end of that range. Within 1.5 eV of the Fermi level it is lowest (0.17) at +0.05 eV."]}, "run_times": {"this_property": ["Our DFT code, r²SCAN single point with density of states, 2 runs (10 atoms, 8×8×8 k-mesh, 15×15×15 k-mesh for the density of states): 22 to 32 s each on 16 vCPUs (AMD EPYC).", "Of these, the runs added for the analysis of the shells (methods run: r²SCAN) used 5.9 vCPU-minutes.", "Of these, the runs added for the analysis of the Fermi level (methods run: r²SCAN) used 8.5 vCPU-minutes.", "A calculation may also rest on runs that weren't added for it."]}}